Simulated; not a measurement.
{"material": "P4₂/mnm FeGa₃(101) on P6₃/mmc LiO(10-12)", "family": "junctions of semiconductors and insulators", "design": {"substrate": "LiO", "film": "FeGa3", "fit": 1}, "method": "One abrupt interface between two stoichiometric slabs in vacuum, at 0 K, with the film strained to the substrate. Indices are on the axes of each space group's standard setting. Each crystal was relaxed beforehand in r²SCAN+rVV10 in VASP. The learned potential PET-MAD ranked its faces and endings, and with D3 chose the arrangement, and but for magnetic metals and some other magnets set the film's thinning and inner displacements and each slab's far face, which DFT holds as they are. r²SCAN+rVV10 in our DFT code (PAW, 480 eV, dipole correction) relaxed up to 6 Å on each side of the interface, and the same atoms of each slab alone, for up to three pairs of endings. The values are those of the pair with the highest work of separation less the cost of its two cuts, which is the potential's less what the bare slabs gain in DFT. Band edges are those of the unstrained bulk crystals in HSE06, plus any spin–orbit shift from r²SCAN in VASP, lined up by the atoms' potentials in each slab's middle, and followed to the interface along any field there.", "check_against_measurements": {"summary": "The valence offsets were compared with published measurements on 103 pairs, whatever face was measured, and the conduction offsets on 40, many of them derived from measured gaps. They were 0.91 and 0.93 eV off (root mean square). Half of the valence offsets were within 0.38 eV, but 19 missed by over 1 eV, and the worst by 3.9 eV. Sorted afterwards, those with a face that is said to be made neutral by a partly filled plane, or with a warning of a field, did no better than predicting no change, and those with a gap of over 6 eV were about 1.2 eV off. The work and the dipole are unchecked. About a fifth of the library was added after this comparison: most of its magnets, ordered alloys and semimetals, every crystal of over 24 atoms, and those with Pr, Nd or a noble gas.", "properties": {"valence offset": {"bar": "missed, with a mean error in a change of 0.92 eV, against a bar of 0.35 and 1.76 for predicting no change", "least_change_taken_as_resolved": "0.95 eV"}, "conduction offset": {"bar": "missed, with a mean error in a change of 0.70 eV, against a bar of 0.35 and 1.42 for predicting no change", "least_change_taken_as_resolved": "0.95 eV"}}}, "warnings": ["Nothing tests how far the two crystals would react in time, or whether this interface could be grown. Other faces, endings or oxygen contents can give very different values."], "caution": "Some of these results are doubtful; see the notes after them.", "substrate": {"formula": "LiO", "space_group": "P6_3/mmc", "lattice_lengths_A": [3.1, 3.1, 7.562], "face": "(10-12)", "cells_in_the_ending": 1, "outer_planes_before_relaxing": "O, LiO at 0.6 Å, Li₂O at 0.8 Å, Li at 1.2 Å", "on_the_relaxed_bare_face": "each element's outermost atom lies at a depth of 0.0 Å for O and 0.2 Å for Li", "hse06_gap_eV": 4.36, "r2scan_rvv10_gap_without_spin_orbit_coupling_eV": 2.72, "spin_orbit_coupling_included": false, "bare_ionisation_energy_eV": 6.3, "bare_electron_affinity_eV": 1.94}, "film": {"formula": "FeGa3", "space_group": "P4_2/mnm", "lattice_lengths_A": [6.168, 6.168, 6.461], "face": "(101)", "cells_in_the_ending": 1, "outer_planes_before_relaxing": "Ga, Ga₂ at 0.5 Å, Fe₂ at 1.5 Å, Ga₂ at 1.9 Å (the cut goes through a plane of Ga₂, and leaves it partly filled, with Ga)", "on_the_relaxed_bare_face": "each element's outermost atom lies at a depth of 0.0 Å for Ga and 1.1 Å for Fe", "note": "The lattice lengths are the unstrained crystal's, and the bare levels the strained film's.", "hse06_gap_eV": 0.92, "r2scan_rvv10_gap_without_spin_orbit_coupling_eV": 0.58, "spin_orbit_coupling_included": true, "bare_ionisation_energy_eV": 5.02, "bare_electron_affinity_eV": 4.09}, "fit": "1 cell of FeGa₃(101) on 2 of LiO(10-12), with [010] along [1-210], in 57.5 Å² and 208 atoms; the film is strained by +3.8% and +0.5% in the plane and −0.9% along its normal", "values": {"valence_offset_eV": 2.09, "conduction_offset_eV": -1.35, "work_of_separation_J_per_m2": 3.84, "shortest_distance_across_A": 1.81, "interface_dipole_eV": 0.8, "alignment": "straddling (type I), with the lower conduction edge in FeGa₃ and the higher valence edge in FeGa₃"}, "standard_errors": {"work_of_separation_J_per_m2": 0.42, "valence_offset_eV": 0.04, "conduction_offset_eV": 0.04, "interface_dipole_eV": 0.74, "shortest_distance_across_A": 0.01}, "definitions": {"valence_offset_eV": "The film's valence edge less the substrate's.", "conduction_offset_eV": "The film's conduction edge less the substrate's.", "work_of_separation_J_per_m2": "The energy to part the interface into two relaxed slabs, with the film still strained.", "shortest_distance_across_A": "The shortest distance between an atom of the substrate and one of the film.", "interface_dipole_eV": "How far joining raises the film's levels against the substrate's, from where a common vacuum level puts them.", "standard_errors": "Rough allowances for tied endings, a field in a slab, charge in r²SCAN's bands or a semimetal's gap on the k-mesh. They aren't statistical, and leave out the method's own error."}, "search": ["the learned potential PET-MAD, with D3's dispersion, relaxed 96 placings of 6 pairs of endings, and has a work of separation of 3.11 J/m² for this one", "LiO ends, before relaxing and in one cell of its face, in O, LiO at 0.6 Å, Li₂O at 0.8 Å, Li at 1.2 Å", "FeGa₃ ends, before relaxing and in one cell of its face, in Ga, Ga₂ at 0.5 Å, Fe₂ at 1.5 Å, Ga₂ at 1.9 Å (the cut goes through a plane of Ga₂, and leaves it partly filled, with Ga)"], "other_endings": ["in the same DFT with FeGa₃ ending in Ga, Ga₂ at 0.4 Å, Fe₂ at 0.7 Å, Ga₂ at 1.7 Å (the cut goes through a plane of Ga₂, and leaves it partly filled, with Ga), which ranks 0.21 J/m² behind: valence offset +1.47 eV, conduction offset −1.97 eV, dipole −0.04 eV and work of separation 3.71 J/m², with a bare ionisation energy of 4.80 eV for FeGa₃ and Ga–O nearest across (its joined cell's furthest atom, of Li, moved 2.25 Å; less sure, for states deep in a bare slab's gap, a rearranged joined cell and the start of a reaction or of mixing)", "in the same DFT with LiO ending in LiO, Li at 0.4 Å, O at 1.2 Å, O at 1.7 Å (the cut goes through a plane of Li₂O₂, and leaves it partly filled, with LiO), which ranks 0.87 J/m² behind: valence offset +2.02 eV, conduction offset −1.42 eV, dipole +2.28 eV and work of separation 3.00 J/m², with a bare ionisation energy of 4.76 eV for LiO and Ga–O nearest across (its joined cell's furthest atom, of O, moved 3.27 Å; less sure, for a field in a slab, next to no gap in the joined cell, states deep in a bare slab's gap, a rearranged joined cell and the start of a reaction or of mixing)", "another pair of endings ties with the first, in this ranking or in the potential's alone, so its values could have come first"], "bonding": "shortest distance across 1.81 Å (Ga–O, the film's atom first); contacts within 1.17 times their covalent radii and 0.7 Å of both atoms' shortest: Ga–O 13.9 per nm² at 1.81–2.19 Å, Fe–O 3.5 per nm² at 1.92–2.19 Å, Fe–Li 1.7 per nm² at 2.56 Å", "structure": {"cell_A": [[6.201, 0.0, 0.0], [0.0, 9.275, 0.0], [0.0, 0.0, 53.76]], "symbols": "O Li O Li Li O Li O O Li O Li Li O Li O O Li O Li Li O Li O O Li O Li Li O Li O O Li O Li Li O Li O O Li O Li Li O Li O O Li O Li Li O Li O O Li O Li Li O Li O O Li O Li Li O Li O O Li O Li Li O Li O O Li O Li Li O Li O O Li O Li Li O Li O O Li O Li Li O Li O O Li O Li Li O Li O O Li O Li Li O Li O O Li O Li Li O Li O Ga Ga Ga Fe Fe Ga Ga Ga Ga Ga Ga Fe Fe Ga Ga Ga Ga Ga Ga Fe Fe Ga Ga Ga Ga Ga Ga Fe Fe Ga Ga Ga Ga Ga Ga Fe Fe Ga Ga Ga Ga Ga Ga Fe Fe Ga Ga Ga Ga Ga Ga Fe Fe Ga Ga Ga Ga Ga Ga Fe Fe Ga Ga Ga Ga Ga Ga Fe Fe Ga Ga Ga Ga Ga Ga Fe Fe Ga Ga Ga", "substrate_atoms": 128, "positions_from_the_learned_potential_A": [[3.1, 1.16, 7.04], [1.56, 5.27, 7.27], [0.01, 6.24, 7.53], [1.54, 7.88, 7.69], [3.1, 2.79, 7.96], [3.1, 9.12, 7.8], [1.55, 0.95, 7.92], [0.01, 4.9, 8.3], [1.55, 2.67, 9.12], [3.1, 6.64, 9.43], [1.55, 7.76, 9.77], [3.1, 9.22, 9.81], [1.55, 4.55, 9.9], [1.55, 1.39, 9.94], [0.0, 2.48, 10.29], [1.55, 6.49, 10.62], [3.1, 4.19, 11.24], [1.55, 8.2, 11.66], [0.0, 0.07, 11.95], [1.55, 1.5, 12.03], [3.1, 6.14, 12.03], [3.1, 2.93, 12.11], [1.55, 4.08, 12.39], [0.0, 8.09, 12.84], [1.55, 5.74, 13.41], [3.1, 0.48, 13.85], [1.55, 1.62, 14.14], [3.1, 3.06, 14.22], [1.55, 7.69, 14.22], [1.55, 4.49, 14.3], [0.0, 5.63, 14.58], [1.55, 0.37, 15.03], [3.1, 7.3, 15.6], [1.55, 2.03, 16.04], [0.0, 3.18, 16.33], [1.55, 4.61, 16.41], [3.1, 9.25, 16.41], [3.1, 6.04, 16.49], [1.55, 7.19, 16.77], [0.0, 1.92, 17.22], [1.55, 8.85, 17.79], [3.1, 3.59, 18.23], [1.55, 4.73, 18.52], [3.1, 6.17, 18.6], [1.55, 1.53, 18.6], [1.55, 7.6, 18.68], [0.0, 8.74, 18.96], [1.54, 3.49, 19.39], [3.16, 1.08, 19.94], [1.51, 5.2, 20.42], [6.2, 6.36, 20.73], [1.53, 7.73, 20.66], [2.91, 3.05, 20.73], [3.12, 9.09, 20.83], [1.65, 0.98, 21.08], [6.11, 5.16, 21.66], [1.63, 2.57, 21.99], [3.06, 6.64, 22.77], [1.61, 6.99, 23.93], [0.32, 8.37, 23.49], [1.43, 4.24, 22.62], [1.47, 0.54, 23.97], [0.32, 1.63, 22.84], [0.74, 4.52, 24.35], [0.0, 1.16, 7.04], [4.66, 5.27, 7.27], [3.11, 6.24, 7.53], [4.64, 7.88, 7.69], [0.0, 2.79, 7.96], [6.2, 9.12, 7.8], [4.65, 0.95, 7.92], [3.11, 4.9, 8.3], [4.66, 2.67, 9.12], [0.0, 6.64, 9.43], [4.65, 7.76, 9.77], [6.2, 9.22, 9.81], [4.65, 4.55, 9.9], [4.65, 1.39, 9.94], [3.1, 2.48, 10.29], [4.65, 6.49, 10.62], [0.0, 4.19, 11.24], [4.65, 8.2, 11.66], [3.1, 0.07, 11.95], [4.65, 1.5, 12.03], [6.2, 6.14, 12.03], [6.2, 2.93, 12.11], [4.65, 4.08, 12.39], [3.1, 8.09, 12.84], [4.65, 5.74, 13.41], [6.2, 0.48, 13.85], [4.65, 1.62, 14.14], [6.2, 3.06, 14.22], [4.65, 7.69, 14.22], [4.65, 4.49, 14.3], [3.1, 5.63, 14.58], [4.65, 0.37, 15.03], [6.2, 7.3, 15.6], [4.65, 2.03, 16.04], [3.1, 3.18, 16.33], [4.65, 4.61, 16.41], [6.2, 9.25, 16.41], [6.2, 6.04, 16.49], [4.65, 7.19, 16.77], [3.1, 1.92, 17.22], [4.65, 8.85, 17.79], [6.2, 3.59, 18.23], [4.65, 4.73, 18.52], [6.2, 6.17, 18.6], [4.65, 1.53, 18.6], [4.65, 7.6, 18.68], [3.1, 8.74, 18.96], [4.65, 3.49, 19.43], [6.2, 1.09, 20.02], [4.65, 5.18, 20.38], [3.1, 6.35, 20.82], [4.7, 7.7, 20.78], [0.22, 3.05, 20.77], [0.05, 9.12, 20.93], [4.63, 0.89, 21.18], [3.04, 5.06, 21.63], [5.08, 3.0, 23.07], [0.0, 6.11, 23.42], [4.63, 7.58, 23.46], [2.86, 8.44, 24.26], [4.52, 4.69, 22.67], [4.59, 1.6, 22.9], [2.73, 1.81, 23.24], [4.47, 6.34, 24.37], [3.12, 4.22, 46.72], [3.85, 6.99, 46.49], [5.15, 2.53, 46.57], [0.78, 1.58, 45.37], [2.06, 6.03, 45.43], [0.82, 4.03, 45.23], [1.95, 8.71, 45.26], [2.97, 2.15, 44.79], [6.11, 6.86, 45.04], [5.19, 0.26, 44.58], [3.98, 5.01, 44.26], [5.11, 2.91, 44.07], [3.98, 7.54, 44.14], [2.0, 6.41, 43.08], [0.8, 1.71, 43.02], [3.0, 9.05, 42.63], [6.12, 4.41, 42.59], [3.93, 2.43, 42.12], [5.18, 7.09, 42.16], [0.87, 5.89, 41.07], [2.03, 1.26, 41.07], [0.88, 8.44, 40.73], [2.03, 3.81, 40.73], [3.0, 6.61, 40.38], [6.1, 1.98, 40.38], [5.13, 4.77, 40.03], [3.97, 0.13, 40.03], [5.13, 7.32, 39.69], [3.97, 2.69, 39.69], [2.07, 1.48, 38.64], [0.84, 6.11, 38.64], [3.0, 4.19, 38.17], [6.1, 8.82, 38.17], [3.95, 6.89, 37.69], [5.16, 2.25, 37.69], [0.87, 1.04, 36.65], [2.03, 5.68, 36.64], [0.88, 3.59, 36.31], [2.03, 8.23, 36.31], [3.0, 1.75, 35.96], [6.1, 6.4, 35.96], [5.13, 9.19, 35.61], [3.97, 4.56, 35.61], [5.13, 2.47, 35.27], [3.97, 7.11, 35.27], [2.07, 5.9, 34.22], [0.84, 1.26, 34.22], [3.0, 8.61, 33.75], [6.1, 3.97, 33.75], [3.95, 2.04, 33.27], [5.16, 6.67, 33.27], [0.87, 5.46, 32.22], [2.03, 0.83, 32.22], [0.88, 8.01, 31.89], [2.03, 3.38, 31.89], [3.0, 6.18, 31.53], [6.1, 1.54, 31.53], [5.13, 4.34, 31.19], [3.97, 8.98, 31.19], [5.13, 6.89, 30.85], [3.97, 2.26, 30.85], [2.07, 1.06, 29.79], [0.87, 5.7, 29.79], [3.01, 3.74, 29.29], [6.14, 8.33, 29.31], [3.94, 6.43, 28.84], [5.2, 1.71, 28.96], [0.89, 0.56, 27.83], [2.04, 5.29, 27.72], [0.82, 3.22, 27.5], [2.16, 7.84, 27.35], [3.01, 1.28, 27.11], [6.08, 5.98, 27.16], [5.0, 8.72, 26.71], [3.92, 4.07, 26.72], [5.15, 1.99, 26.65], [4.03, 6.54, 26.28], [1.82, 5.75, 25.28], [0.74, 0.93, 25.55], [5.71, 3.26, 24.87]], "relaxed_positions_A": [[3.1, 1.16, 7.04], [1.56, 5.27, 7.27], [0.01, 6.24, 7.53], [1.54, 7.88, 7.69], [3.1, 2.79, 7.96], [3.1, 9.12, 7.8], [1.55, 0.95, 7.92], [0.01, 4.9, 8.3], [1.55, 2.67, 9.12], [3.1, 6.64, 9.43], [1.55, 7.76, 9.77], [3.1, 9.22, 9.81], [1.55, 4.55, 9.9], [1.55, 1.39, 9.94], [0.0, 2.48, 10.29], [1.55, 6.49, 10.62], [3.1, 4.19, 11.24], [1.55, 8.2, 11.66], [0.0, 0.07, 11.95], [1.55, 1.5, 12.03], [3.1, 6.14, 12.03], [3.1, 2.93, 12.11], [1.55, 4.08, 12.39], [0.0, 8.09, 12.84], [1.55, 5.74, 13.41], [3.1, 0.48, 13.85], [1.55, 1.62, 14.14], [3.1, 3.06, 14.22], [1.55, 7.69, 14.22], [1.55, 4.49, 14.3], [0.0, 5.63, 14.58], [1.55, 0.37, 15.03], [3.1, 7.3, 15.6], [1.55, 2.03, 16.04], [0.0, 3.18, 16.33], [1.55, 4.61, 16.41], [3.1, 9.25, 16.41], [3.1, 6.04, 16.49], [1.55, 7.19, 16.77], [0.0, 1.92, 17.22], [1.55, 8.85, 17.79], [3.1, 3.59, 18.23], [1.55, 4.73, 18.52], [3.1, 6.17, 18.6], [1.55, 1.53, 18.6], [1.55, 7.6, 18.68], [0.0, 8.74, 18.96], [1.53, 3.49, 19.39], [3.17, 1.06, 19.97], [1.47, 5.15, 20.48], [6.18, 6.34, 20.75], [1.5, 7.72, 20.66], [2.9, 3.02, 20.77], [3.14, 9.07, 20.84], [1.64, 0.94, 21.12], [6.07, 5.12, 21.66], [1.66, 2.52, 22.05], [2.67, 6.5, 22.84], [2.08, 7.04, 24.46], [0.74, 8.29, 24.43], [1.27, 4.16, 22.75], [1.72, 0.62, 24.23], [0.42, 1.6, 23.11], [0.87, 4.57, 24.52], [0.0, 1.16, 7.04], [4.66, 5.27, 7.27], [3.11, 6.24, 7.53], [4.64, 7.88, 7.69], [0.0, 2.79, 7.96], [6.2, 9.12, 7.8], [4.65, 0.95, 7.92], [3.11, 4.9, 8.3], [4.66, 2.67, 9.12], [0.0, 6.64, 9.43], [4.65, 7.76, 9.77], [6.2, 9.22, 9.81], [4.65, 4.55, 9.9], [4.65, 1.39, 9.94], [3.1, 2.48, 10.29], [4.65, 6.49, 10.62], [0.0, 4.19, 11.24], [4.65, 8.2, 11.66], [3.1, 0.07, 11.95], [4.65, 1.5, 12.03], [6.2, 6.14, 12.03], [6.2, 2.93, 12.11], [4.65, 4.08, 12.39], [3.1, 8.09, 12.84], [4.65, 5.74, 13.41], [6.2, 0.48, 13.85], [4.65, 1.62, 14.14], [6.2, 3.06, 14.22], [4.65, 7.69, 14.22], [4.65, 4.49, 14.3], [3.1, 5.63, 14.58], [4.65, 0.37, 15.03], [6.2, 7.3, 15.6], [4.65, 2.03, 16.04], [3.1, 3.18, 16.33], [4.65, 4.61, 16.41], [6.2, 9.25, 16.41], [6.2, 6.04, 16.49], [4.65, 7.19, 16.77], [3.1, 1.92, 17.22], [4.65, 8.85, 17.79], [6.2, 3.59, 18.23], [4.65, 4.73, 18.52], [6.2, 6.17, 18.6], [4.65, 1.53, 18.6], [4.65, 7.6, 18.68], [3.1, 8.74, 18.96], [4.63, 3.48, 19.41], [6.21, 1.1, 19.99], [4.62, 5.13, 20.45], [3.08, 6.38, 20.94], [4.72, 7.69, 20.7], [0.19, 2.99, 20.88], [0.05, 9.11, 20.85], [4.68, 0.87, 21.21], [2.98, 5.04, 21.67], [5.18, 3.0, 23.1], [-0.28, 6.13, 24.46], [5.2, 7.78, 25.19], [3.22, 8.59, 24.66], [4.47, 4.69, 22.84], [4.71, 1.6, 22.92], [2.86, 1.84, 23.3], [4.24, 5.16, 24.8], [3.36, 4.29, 46.93], [4.09, 7.06, 46.7], [5.39, 2.61, 46.78], [1.02, 1.65, 45.58], [2.3, 6.1, 45.64], [1.06, 4.11, 45.44], [2.19, 8.78, 45.47], [3.21, 2.22, 45.0], [6.35, 6.94, 45.25], [5.43, 0.34, 44.79], [4.22, 5.08, 44.47], [5.35, 2.99, 44.28], [4.22, 7.61, 44.35], [2.24, 6.49, 43.29], [1.04, 1.78, 43.23], [3.24, 9.13, 42.84], [6.36, 4.48, 42.8], [4.17, 2.5, 42.33], [5.42, 7.16, 42.37], [1.12, 5.97, 41.28], [2.27, 1.33, 41.28], [1.12, 8.52, 40.94], [2.27, 3.88, 40.94], [3.24, 6.68, 40.59], [6.34, 2.05, 40.59], [5.37, 4.84, 40.24], [4.21, 0.21, 40.24], [5.37, 7.4, 39.9], [4.22, 2.76, 39.9], [2.31, 1.55, 38.85], [1.08, 6.19, 38.85], [3.25, 4.26, 38.38], [6.34, 8.89, 38.38], [4.19, 6.96, 37.9], [5.4, 2.32, 37.9], [1.12, 1.11, 36.86], [2.27, 5.75, 36.85], [1.12, 3.66, 36.52], [2.27, 8.31, 36.52], [3.24, 1.83, 36.17], [6.34, 6.47, 36.17], [5.37, 9.27, 35.82], [4.21, 4.63, 35.82], [5.37, 2.54, 35.48], [4.22, 7.18, 35.48], [2.31, 5.97, 34.43], [1.08, 1.33, 34.43], [3.25, 8.68, 33.96], [6.34, 4.04, 33.96], [4.19, 2.11, 33.48], [5.4, 6.75, 33.48], [1.12, 5.54, 32.44], [2.27, 0.9, 32.43], [1.12, 8.09, 32.1], [2.27, 3.45, 32.1], [3.24, 6.25, 31.74], [6.34, 1.62, 31.74], [5.37, 4.41, 31.4], [4.21, 9.05, 31.4], [5.37, 6.97, 31.06], [4.22, 2.33, 31.06], [2.31, 1.15, 29.99], [1.12, 5.81, 30.01], [3.21, 3.8, 29.54], [6.31, 8.45, 29.51], [4.22, 6.48, 29.01], [5.4, 1.8, 29.12], [1.18, 0.59, 28.01], [2.33, 5.33, 27.94], [1.09, 3.22, 27.71], [2.27, 7.79, 27.68], [3.29, 1.22, 27.25], [6.37, 5.86, 27.42], [5.36, 8.87, 26.83], [4.1, 4.04, 27.05], [5.37, 2.12, 26.84], [4.4, 6.58, 26.47], [2.27, 5.47, 25.46], [1.0, 1.25, 25.76], [5.59, 3.45, 24.97]], "largest_force_eV_per_A": 0.073}, "notes_on_the_results": {"warnings": ["Alone, the slab of FeGa₃ has states deep in its gap, as a face that isn't fully reconstructed does. Its bare levels, the dipole and the work may therefore be far from a real surface's, and so may the line-up where the crystals hardly bond.", "The joined cell has next to no gap in r²SCAN, so the offsets depend on how the states there are filled.", "The joined cell has rearranged, moving an atom of O in LiO by 2.4 Å, and another search could end elsewhere.", "The crystals have begun to react or mix, and the values include that. These atoms have lost at least half of their shortest bonds to their own crystal, and are bonded to the other: 1 Li of LiO (from O to Ga), 4 O of LiO (from O to Ga), 1 Li of LiO (from O to Fe) and 1 O of LiO (from O to Fe)."]}, "run_times": ["structure search with the learned potential PET-MAD and D3 (208 atoms): 1,059 s on 16 vCPUs (AMD EPYC).", "r²SCAN+rVV10 potentials and edges of a bulk crystal in our DFT code, 2 runs (8 to 16 atoms): 4 to 7 s each on 16 vCPUs (AMD EPYC).", "HSE06 band edges of a bulk crystal in our DFT code (8 atoms): 3 s on 16 vCPUs (AMD EPYC).", "HSE06 band edges of a bulk crystal in our DFT code (16 atoms): 9 s on 60 vCPUs (AMD EPYC).", "r²SCAN+rVV10 relaxation of a slab in our DFT code, 9 runs (80 to 208 atoms): 111 to 3,912 s each on 16 vCPUs (Intel Xeon).", "r²SCAN+rVV10 single point of a slab in our DFT code, 7 runs (80 to 208 atoms): 36 to 315 s each on 16 vCPUs (Intel Xeon)."]}